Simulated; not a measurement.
{"series": "Ordered monolayers: R = phenyl; bare rutile TiO₂(110); 2.61 molecules per nm²", "what_changes": "the head", "about": "These values are gathered from the members' own records, and the series may have further members that aren't given here. A pair of members is compared in the methods that have both. The methods disagree on it if two put it in opposite orders, each by more than any stated margin, and it's otherwise too close to tell if one is within that margin. Signs are counted likewise. A percentage is null where the mean size is within the margin. Agreement between methods doesn't show that they're right.", "quantities": [{"quantity": "the energy of the equation, per molecule, in eV", "methods_and_checks": ["Plane-wave PAW DFT in VASP 6.6.1, at 0 K with no vibrations. rev-vdW-DF2 relaxed the structures, and r²SCAN+rVV10, optB88-vdW and BEEF-vdW are single points on those. These calculations missed our marks against measured monolayers, as their changes of work function are off by 69 to 87%, mostly too negative, and their energies are unchecked. A second, harder search of 55 random layers found a packing over 0.1 eV lower for 3 of them, by up to 0.3 eV (16%). It moved their changes of work function, which depend strongly on the packing, by about 0.14 eV (12%) on average, and by up to 1.6 eV."], "members": [{"member": "R–COOH → RCOO* + H*", "rev-vdW-DF2": -1.93, "r²SCAN+rVV10": -2.2, "optB88-vdW": -2.14, "BEEF-vdW": -1.45}, {"member": "R–NH₂ → RNH₂*", "rev-vdW-DF2": -1.58, "r²SCAN+rVV10": -1.73, "optB88-vdW": -1.8, "BEEF-vdW": -1.15}, {"member": "R–OH → RO* + H*", "rev-vdW-DF2": -1.47, "r²SCAN+rVV10": -1.66, "optB88-vdW": -1.68}, {"member": "R–SH → RS* + H*", "rev-vdW-DF2": -1.12, "r²SCAN+rVV10": -1.25, "optB88-vdW": -1.3}, {"member": "R–SO₃H → RSO₃* + H*", "rev-vdW-DF2": -2.44, "r²SCAN+rVV10": -2.75, "optB88-vdW": -2.73, "BEEF-vdW": -1.91}]}, {"quantity": "the change of work function, in eV", "methods_and_checks": ["Plane-wave PAW DFT in VASP 6.6.1, at 0 K with no vibrations. rev-vdW-DF2 relaxed the structures, and r²SCAN+rVV10, optB88-vdW and BEEF-vdW are single points on those. These calculations missed our marks against measured monolayers, as their changes of work function are off by 69 to 87%, mostly too negative, and their energies are unchecked. A second, harder search of 55 random layers found a packing over 0.1 eV lower for 3 of them, by up to 0.3 eV (16%). It moved their changes of work function, which depend strongly on the packing, by about 0.14 eV (12%) on average, and by up to 1.6 eV."], "members": [{"member": "R–COOH → RCOO* + H*", "rev-vdW-DF2": -1.82, "r²SCAN+rVV10": -1.86, "optB88-vdW": -1.83, "BEEF-vdW": -1.73}, {"member": "R–NH₂ → RNH₂*", "rev-vdW-DF2": -1.44, "r²SCAN+rVV10": -1.45, "optB88-vdW": -1.45, "BEEF-vdW": -1.41}, {"member": "R–OH → RO* + H*", "rev-vdW-DF2": -1.11, "r²SCAN+rVV10": -1.07, "optB88-vdW": -1.11, "BEEF-vdW": -1.03}, {"member": "R–SH → RS* + H*", "rev-vdW-DF2": -0.55, "r²SCAN+rVV10": -0.48, "optB88-vdW": -0.56, "BEEF-vdW": -0.48}, {"member": "R–SO₃H → RSO₃* + H*", "rev-vdW-DF2": -1.19, "r²SCAN+rVV10": -1.19, "optB88-vdW": -1.19, "BEEF-vdW": -1.1}], "agreement": {"margin": 0.3, "all methods": {"on_each_member's_sign": {"agree": 5, "disagree": 0}, "on_each_pair's_order": {"agree": 8, "disagree": 0, "too_close_to_tell": 2}}, "r²SCAN+rVV10 against rev-vdW-DF2": {"on_each_member's_sign": {"agree": 5, "disagree": 0}, "on_each_pair's_order": {"agree": 8, "disagree": 0, "too_close_to_tell": 2}, "mean_difference": 0.012, "mean_absolute_difference_as_percent_of_the_mean_size": 2.6, "mean_absolute_difference_in_changes_between_members_as_percent_of_their_mean_size": 9.4}, "optB88-vdW against rev-vdW-DF2": {"on_each_member's_sign": {"agree": 5, "disagree": 0}, "on_each_pair's_order": {"agree": 8, "disagree": 0, "too_close_to_tell": 2}, "mean_difference": -0.006, "mean_absolute_difference_as_percent_of_the_mean_size": 0.5, "mean_absolute_difference_in_changes_between_members_as_percent_of_their_mean_size": 1.0}, "BEEF-vdW against rev-vdW-DF2": {"on_each_member's_sign": {"agree": 5, "disagree": 0}, "on_each_pair's_order": {"agree": 8, "disagree": 0, "too_close_to_tell": 2}, "mean_difference": 0.072, "mean_absolute_difference_as_percent_of_the_mean_size": 5.9, "mean_absolute_difference_in_changes_between_members_as_percent_of_their_mean_size": 4.9}}}]}